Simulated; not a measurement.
{"formula": "AlSAt", "space_group": "Pca2_1", "property": "orbital make-up of the electronic states", "method": {"name": "r²SCAN+rVV10, with Löwdin's projections of the states", "program": "our DFT code", "known_error": "In our tests on 61 crystals, our DFT code and VASP agreed within 0.05 eV on a centre and 1 point on a share nine times in ten, but another choice of orbitals often changes a share by 10 to 60% of itself, and typically moves a centre by 0.1 eV, or by 0.3 for an early metal's d and 0.7 for a metal's p."}, "notes": ["Our DFT code projects the states on free atoms' orbitals, made orthogonal by Löwdin's method, and our own script averages over energy, so counts and shares are approximate.", "A shell's centre is the mean energy of the middle 80% of its filled states, over all its element's atoms, and its marks are the means around their 10% and 90% points. Its count includes its share of the bonds, so a formally empty shell has one too.", "Energies are from the valence-band top, and states are counted down to −17 eV. A shell may have gaps between its marks, so its centre is a mean and needn't be a level. Weight in a distant band can pull a mark far out, and the centre too.", "The shares of the highest filled and the lowest empty state are means over any states that are degenerate with them. Those within 0.3 eV can differ, since a flatter band nearby can outweigh that state.", "These states are calculated without spin–orbit coupling, which would split At 6p.", "The remaining notes are on the crystal's structure and ground state.", "Nearly all the compounds of At from which the hull is built are copies of like elements' compounds, so a missing competing phase is likelier than usual.", "Spin–orbit coupling, left out unless a result names it, is strong in At. In our r²SCAN tests it raised four astatides' formation energies by 0.2 eV per At atom, lowered KAtF₄'s by as much, and narrowed the astatides' gaps by up to 0.9 eV.", "The gap in r²SCAN+rVV10 is typically 20 to 30% too narrow, by our tests.", "With spin–orbit coupling a gap in r²SCAN+rVV10 is usually too narrow, so it needn't be nearer the real one than the gap without."], "caution": "Some of these results are doubtful; see the notes after them.", "values": {"filled_shells": {"Al 3p": {"electrons_per_atom": 1.6, "centre_eV": null, "lower_mark_eV": null, "upper_mark_eV": -1.9}, "S 3p": {"electrons_per_atom": 4.7, "centre_eV": -3.78, "lower_mark_eV": -6.4, "upper_mark_eV": -1.9}, "At 6p": {"electrons_per_atom": 5.2, "centre_eV": -1.37, "lower_mark_eV": -3.2, "upper_mark_eV": -0.3}}, "shares_within_0.3_eV_of_the_valence_band_top_percent": {"At 6p": 92, "S 3p": 3, "Al 3p": 2, "the rest": 2}, "shares_within_0.3_eV_of_the_conduction_band_bottom_percent": {"Al 3p": 30, "At 6p": 10, "S 3p": 8, "the rest": 52}, "shares_of_the_highest_filled_state_percent": {"At 6p": 94, "S 3p": 3, "Al 3p": 2, "the rest": 1}, "shares_of_the_lowest_empty_state_percent": {"At 6p": 17, "S 3p": 7, "Al 3p": 1, "the rest": 75}}, "structure": {"cell": {"a": 6.563, "b": 9.633, "c": 6.06}, "sites": [["Al", "4a", 0.0888, 0.1084, 0], ["S", "4a", 0.083, 0.0831, 0.3766], ["At", "4a", 0.0246, 0.6485, 0.3786]], "relaxed_in": "r²SCAN+rVV10", "starting_structure": "a guess, made by putting other elements into another crystal's structure, with its cell estimated from like compounds, by learned potentials and a fit to DFT's volumes"}, "ground_state": {"method": "r²SCAN+rVV10", "program": "our DFT code", "energy_above_hull_meV_per_atom": 0, "magnetic_order": "none"}, "notes_on_the_results": {"notes": ["Part of Al 3p lies far down, among the s bands, which pull its lower mark down to −14.0 eV, and can pull its centre too, which comes out at −6.52 eV, so neither is given as a value.", "The rest of the states lies in shells that aren't named, such as most elements' outer s, or in no orbital, as between the atoms. At the conduction-band bottom it is so large that the named shells are a poor description."]}, "run_times": {"this_property": ["Our DFT code, r²SCAN+rVV10 single point with density of states (12 atoms, 48 k-points, 486-point k-mesh for the density of states): 40 s on 16 vCPUs (AMD EPYC)."]}}